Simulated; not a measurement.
{"property": "how strain changes a point defect's energies", "host": "germanium", "formula": "Ge", "defect": "Sb on a site of Ge", "symbol": "Sb_Ge", "method": "Plane-wave PAW DFT, in a supercell of 256 sites with one k-point away from Γ, Gaussian smearing of 0.01 eV and no symmetry, at 0 K and without vibrations, dispersion or spin–orbit coupling. Each charge starts from its own lowest site, structure and spin, which a search of many sites, rebonded shapes and random moves had found in r²SCAN and HSE06, without strain and with an older build. HSE06 relaxed the atoms to 0.005 eV/Å without strain, and to 0.01 at each strain of the series. DD-r²SCAN and r²SCAN each moved the atoms again, without strain. Each method has its own lattice and elastic constants, and its cutoff's middle is 390 eV in HSE06, 450 eV in DD-r²SCAN and 450 eV in r²SCAN. DD-r²SCAN is a dielectric-dependent global hybrid on r²SCAN, whose 5.8% of exact exchange is the inverse of r²SCAN's optical permittivity. Each relaxed cell was searched for lower electronic states. A strained one starts from the unstrained structure and magnetic order, so another form may come lower under strain. Dipoles come from the stress less the perfect supercell's, averaged over the defect's own symmetry. Charged formation energies have Kumagai and Oba's correction, with r²SCAN's static permittivity and its slope in the strain. Their dipoles take the band edge's own slope, in place of the program's estimated offset.", "known_error": "Against measurements, and as a share of their mean size, HSE06 missed the volumes of 12 dopants in Si, Ge, GaAs and diamond by 20% on average, the pressure shifts of 16 levels in Si, Ge, GaAs and InP by 19%, and the traceless dipoles of 6 defects in Si and diamond by 26%, with every clear sign right. Most of those levels' shifts are largely the band's own. No other host was checked, and so no oxide or nitride.", "definitions": "Strain and stress are positive in tension. The conventional cell's a lies along x and its b in the plane of x and y, and tensors are listed as xx, yy, zz, yz, xz and xy. The elastic dipole is minus the formation energy's slope in the strain, with the atoms' chemical potentials fixed. The relaxation volume is that energy's slope in the pressure, where 1 Å³ is 6.24 meV/GPa. It's the crystal's change of volume at a fixed number of sites. An atom's listed neighbours are only its nearest, and may leave out bonds that are over about a tenth longer. A charged defect's values depend on where its electrons go, and have the Fermi level tied to the valence band's top unless they name the conduction band. Where a strain splits either edge, dipoles and slopes take its mean, while the series takes the highest valence state and the lowest conduction one. Germanium's gap and conduction edge are taken at L, as in the real crystal, though a method can put Γ lower. Under biaxial strain the crystal is a film on the named plane with a free face, and under uniaxial stress a bar along the named direction with free sides, both by linear elasticity.", "notes": ["In this host relaxation volumes, and the slopes that follow from them, depend on the supercell's size. In r²SCAN a larger supercell changed 9 of 13 tested states' relaxation volumes in this host by 12 to 36%."], "host_crystal": {"space_group": "Fd-3m", "a_b_c_Å": {"HSE06": [5.686, 5.686, 5.686], "DD-r²SCAN": [5.667, 5.667, 5.667], "r²SCAN": [5.676, 5.676, 5.676]}, "volume_per_atom_Å3": {"HSE06": 22.98, "DD-r²SCAN": 22.75, "r²SCAN": 22.86}, "bulk_modulus_GPa": {"HSE06": 72, "DD-r²SCAN": 74, "r²SCAN": 72}, "elastic_constants_in_HSE06_GPa": {"C11": 128, "C12": 44, "C44": 68}, "band_gap_eV": {"HSE06": 0.74, "DD-r²SCAN": 0.67, "r²SCAN": 0.43}, "gap_under_pressure_meV_per_GPa": {"HSE06": 50.6, "DD-r²SCAN": 48.3, "r²SCAN": 46.5}, "dipole_to_add_per_unit_charge_for_the_conduction_band_in_HSE06_eV": [3.7, 3.7, 3.7, 0.0, 0.0, 0.0]}, "states": [{"charge": 1, "net_spin_μB": 0, "structure_in_HSE06": {"point_group_within_0.04_Å": "-43m", "in_words": "One Sb has 4 Ge at 2.63 Å, and lies on a site of Ge, which in the perfect crystal has 4 neighbours at a mean 2.46 Å.", "nearest_atoms_Å": ["Sb 0.00 0.00 0.00", "Ge 1.52 -1.52 -1.52", "Ge -1.52 1.52 -1.52", "Ge -1.52 -1.52 1.52", "Ge 1.52 1.52 1.52"]}, "Bader_charges_and_volumes_in_HSE06": "Sb -0.07 e and 31.3 Å³", "elastic_dipole_eV": {"HSE06": [5.6, 5.6, 5.6, 0.0, 0.0, 0.0], "DD-r²SCAN": [5.9, 5.9, 5.9, 0.0, 0.0, 0.0], "r²SCAN": [5.9, 5.9, 5.9, 0.0, 0.0, 0.0]}, "relaxation_volume_Å3": {"HSE06": 12.4, "DD-r²SCAN": 12.9, "r²SCAN": 13.2}, "relaxation_volume_with_the_Fermi_level_at_the_conduction_band_Å3": {"HSE06": 20.5, "DD-r²SCAN": 20.6, "r²SCAN": 20.6}, "slopes_of_the_formation_energy": {"meV_per_%_of_biaxial_strain": {"(0 0 1)": {"HSE06": -73, "DD-r²SCAN": -77, "r²SCAN": -77}}, "meV_per_%_of_strain_under_uniaxial_stress": {"[1 1 0]": {"HSE06": -36, "DD-r²SCAN": -38, "r²SCAN": -38}}}}], "agreement_of_the_methods": "Each of the defect's volumes and slopes has 3 methods. Of the 4 that aren't close to zero, they agree on every sign, and their range is a median 6% of the largest size.", "series_in_HSE06": {"hydrostatic_pressure": {"volume_change_%": [-1.5, 0.0, 1.5], "pressure_GPa": [1.13, 0.0, -1.04], "band_gap_eV": [0.796, 0.74, 0.686], "charge_+1": {"change_in_formation_energy_meV": [85, 0, -82], "the_same_at_the_conduction_band_meV": [141, 0, -136], "mean_distance_from_Sb_to_its_4_nearest_Ge_Å": [2.62, 2.633, 2.647]}}, "biaxial_strain_on_(0 0 1)": {"strain_%": [-2.0, -1.0, 0.0, 1.0, 2.0], "stress_GPa": [-3.05, -1.47, 0.0, 1.36, 2.62], "volume_change_per_unit_strain": 1.3, "band_gap_eV": [0.715, 0.735, 0.74, 0.598, 0.45], "rise_of_the_valence_top_beyond_its_mean_slope_meV": [101, 48, 0, 91, 179], "what_spin–orbit_coupling_would_add_to_that_rise_meV": [1, 0, 0, -35, -54], "charge_+1": {"change_in_formation_energy_meV": [248, 121, 0, 19, 36], "the_same_at_the_conduction_band_meV": [223, 116, 0, -124, -255], "mean_distance_from_Sb_to_its_4_nearest_Ge_Å": [2.613, 2.623, 2.633, 2.644, 2.655]}}, "uniaxial_stress_along_[1 1 0]": {"strain_%": [-1.0, 0.0, 1.0], "stress_GPa": [-1.42, 0.0, 1.35], "volume_change_per_unit_strain": 0.64, "band_gap_eV": [0.639, 0.74, 0.616], "rise_of_the_valence_top_beyond_its_mean_slope_meV": [68, 0, 44], "what_spin–orbit_coupling_would_add_to_that_rise_meV": [-27, 0, -12], "charge_+1": {"change_in_formation_energy_meV": [104, 0, 8], "the_same_at_the_conduction_band_meV": [2, 0, -116], "mean_distance_from_Sb_to_its_4_nearest_Ge_Å": [2.628, 2.633, 2.639]}}}, "run_times": ["HSE06 relaxation and search for lower states of the perfect supercell, in the DFT code (256 atoms): 84 s on one H200.", "HSE06 relaxation and search for lower states, in the DFT code (256 atoms): 80 s on one H200.", "HSE06 relaxations and searches for lower states under strain of the perfect supercell, in the DFT code, 3 runs (256 atoms): 146 to 266 s each on one H200.", "HSE06 relaxations and searches for lower states under strain, in the DFT code (256 atoms): 587 s on one H200.", "DD-r²SCAN relaxation and search for lower states of the perfect supercell, in the DFT code (256 atoms): 108 s on one H200.", "DD-r²SCAN relaxation and search for lower states, in the DFT code (256 atoms): 99 s on one H200.", "r²SCAN relaxation and search for lower states of the perfect supercell, in the DFT code (256 atoms): 252 s on 32 vCPUs (AMD EPYC).", "r²SCAN relaxation and search for lower states, in the DFT code (256 atoms): 300 s on 32 vCPUs (Intel Xeon)."]}